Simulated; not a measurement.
{"series": "The (0001) films of Os (hcp), with F on the upper face", "what_changes": "the thickness", "about": "These values are gathered from the members' own records, and the series may have further members that aren't given here. A pair of members is compared in the methods that have both. The methods disagree on it if two put it in opposite orders, each by more than any stated margin, and it's otherwise too close to tell if one is within that margin. Signs are counted likewise. A percentage is null where the mean size is within the margin. Agreement between methods doesn't show that they're right.", "quantities": [{"quantity": "the ballistic conductance per area along [11-20], in 1/(fΩ m²)", "methods_and_checks": ["Plane-wave DFT in VASP, for perfect, free-standing cuts through the crystal, relaxed in r²SCAN, and scaled to each other method's lattice. The cover has one atom in every 2 repeats of the bare film, or 7.7 per nm². It's perfectly ordered, so it changes the bands but scatters nothing. Its atoms lie 2.7 Å apart, in rows that are 4.7 Å apart and run at 60° to [11-20] and 30° to [1-100]. PBEsol+SOC has spin–orbit coupling. Sizes are nominal. The ballistic conductance counts the open channels at 300 K, and isn't a resistivity. It hasn't been checked against measurements."], "members": [{"member": "0.65 nm, of Os6F", "r²SCAN": 1.01, "PBEsol": 1.04, "RPBE": 1.02, "PBEsol+SOC": 0.942}, {"member": "1.08 nm, of Os10F", "r²SCAN": 1.09, "PBEsol": 1.09, "RPBE": 1.08, "PBEsol+SOC": 1.02}], "agreement": {"margin": 0.04, "all methods": {"on_each_member's_sign": {"agree": 2, "disagree": 0}, "on_each_pair's_order": {"agree": 1, "disagree": 0}}, "PBEsol against r²SCAN": {"on_each_member's_sign": {"agree": 2, "disagree": 0}, "on_each_pair's_order": {"agree": 1, "disagree": 0}, "mean_difference": 0.015, "mean_absolute_difference_as_percent_of_the_mean_size": 1.4, "mean_absolute_difference_in_changes_between_members_as_percent_of_their_mean_size": 37.5}, "RPBE against r²SCAN": {"on_each_member's_sign": {"agree": 2, "disagree": 0}, "on_each_pair's_order": {"agree": 1, "disagree": 0}, "mean_difference": 0.0, "mean_absolute_difference_as_percent_of_the_mean_size": 1.0, "mean_absolute_difference_in_changes_between_members_as_percent_of_their_mean_size": 25.0}, "PBEsol+SOC against r²SCAN": {"on_each_member's_sign": {"agree": 2, "disagree": 0}, "on_each_pair's_order": {"agree": 1, "disagree": 0}, "mean_difference": -0.069, "mean_absolute_difference_as_percent_of_the_mean_size": 6.6, "mean_absolute_difference_in_changes_between_members_as_percent_of_their_mean_size": 2.5}}}, {"quantity": "the ballistic conductance per area along [1-100], in 1/(fΩ m²)", "methods_and_checks": ["Plane-wave DFT in VASP, for perfect, free-standing cuts through the crystal, relaxed in r²SCAN, and scaled to each other method's lattice. The cover has one atom in every 2 repeats of the bare film, or 7.7 per nm². It's perfectly ordered, so it changes the bands but scatters nothing. Its atoms lie 2.7 Å apart, in rows that are 4.7 Å apart and run at 60° to [11-20] and 30° to [1-100]. PBEsol+SOC has spin–orbit coupling. Sizes are nominal. The ballistic conductance counts the open channels at 300 K, and isn't a resistivity. It hasn't been checked against measurements."], "members": [{"member": "0.65 nm, of Os6F", "r²SCAN": 1.11, "PBEsol": 1.13, "RPBE": 1.11, "PBEsol+SOC": 1.09}, {"member": "1.08 nm, of Os10F", "r²SCAN": 1.26, "PBEsol": 1.28, "RPBE": 1.26, "PBEsol+SOC": 1.23}], "agreement": {"margin": 0.03, "all methods": {"on_each_member's_sign": {"agree": 2, "disagree": 0}, "on_each_pair's_order": {"agree": 1, "disagree": 0}}, "PBEsol against r²SCAN": {"on_each_member's_sign": {"agree": 2, "disagree": 0}, "on_each_pair's_order": {"agree": 1, "disagree": 0}, "mean_difference": 0.02, "mean_absolute_difference_as_percent_of_the_mean_size": 1.7, "mean_absolute_difference_in_changes_between_members_as_percent_of_their_mean_size": 0.0}, "RPBE against r²SCAN": {"on_each_member's_sign": {"agree": 2, "disagree": 0}, "on_each_pair's_order": {"agree": 1, "disagree": 0}, "mean_difference": 0.0, "mean_absolute_difference_as_percent_of_the_mean_size": 0.0, "mean_absolute_difference_in_changes_between_members_as_percent_of_their_mean_size": 0.0}, "PBEsol+SOC against r²SCAN": {"on_each_member's_sign": {"agree": 2, "disagree": 0}, "on_each_pair's_order": {"agree": 1, "disagree": 0}, "mean_difference": -0.025, "mean_absolute_difference_as_percent_of_the_mean_size": 2.1, "mean_absolute_difference_in_changes_between_members_as_percent_of_their_mean_size": 6.7}}}, {"quantity": "the adsorption energy over half a molecule, in eV", "methods_and_checks": ["Plane-wave DFT in VASP, for perfect, free-standing cuts through the crystal, relaxed in r²SCAN, and scaled to each other method's lattice. The cover has one atom in every 2 repeats of the bare film, or 7.7 per nm². It's perfectly ordered, so it changes the bands but scatters nothing. Its atoms lie 2.7 Å apart, in rows that are 4.7 Å apart and run at 60° to [11-20] and 30° to [1-100]. PBEsol+SOC has spin–orbit coupling. Sizes are nominal. The ballistic conductance counts the open channels at 300 K, and isn't a resistivity. It hasn't been checked against measurements."], "members": [{"member": "0.65 nm, of Os6F", "r²SCAN": -3.03, "PBEsol": -2.9, "RPBE": -2.67}, {"member": "1.08 nm, of Os10F", "r²SCAN": -3.04, "PBEsol": -2.91, "RPBE": -2.69}], "agreement": {"margin": 0.03, "all methods": {"on_each_member's_sign": {"agree": 2, "disagree": 0}, "on_each_pair's_order": {"agree": 0, "disagree": 0, "too_close_to_tell": 1}}, "PBEsol against r²SCAN": {"on_each_member's_sign": {"agree": 2, "disagree": 0}, "on_each_pair's_order": {"agree": 0, "disagree": 0, "too_close_to_tell": 1}, "mean_difference": 0.13, "mean_absolute_difference_as_percent_of_the_mean_size": 4.3, "mean_absolute_difference_in_changes_between_members_as_percent_of_their_mean_size": null}, "RPBE against r²SCAN": {"on_each_member's_sign": {"agree": 2, "disagree": 0}, "on_each_pair's_order": {"agree": 0, "disagree": 0, "too_close_to_tell": 1}, "mean_difference": 0.355, "mean_absolute_difference_as_percent_of_the_mean_size": 11.7, "mean_absolute_difference_in_changes_between_members_as_percent_of_their_mean_size": null}}}]}